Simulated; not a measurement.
{"formula": "BeSb2", "space_group": "C2/c", "property": "band gap", "method": {"name": "HSE06, without phonons or spin–orbit coupling, but for the values that name the coupling", "program": "dft"}, "notes": ["HSE06's band edges were sought on its k-mesh, at points where the ground state's bands lie at or near their edges, and where its own levels pointed to a narrower gap. So a place that symmetry doesn't fix is usually taken from those bands, and is only rough.", "The change that spin–orbit coupling makes to the gap is from HSE06 made self-consistent with it.", "In our tests on 16 gaps under 4 eV, HSE06 with the coupling was 0.2 eV narrower than measured on average, and it can be 1 eV narrower in an ionic crystal.", "Coordinates of k are in the reciprocal axes of the conventional cell.", "The remaining notes are on the crystal's structure and ground state.", "The ground state's two gaps alone don't show whether spin–orbit coupling has inverted the bands."], "values": {"band_gap_eV": 0.62, "gap_type": "indirect", "valence_top_at": "Γ", "conduction_bottom_at": "near k = (0, 0.38, 0)", "least_direct_gap_eV": 0.71, "least_direct_gap_at": "near k = (0.02, 0.07, −0.01)", "band_gap_with_spin_orbit_eV": 0.4, "least_direct_gap_with_spin_orbit_eV": 0.51}, "structure": {"cell": {"a": 11.875, "b": 11.871, "c": 9.287, "beta": 108.6}, "sites": [["Be", "8f", 0.082, 0.1866, 0.0787], ["Be", "8f", 0.1683, 0.4377, 0.4183], ["Sb", "4e", 0, 0.0816, 0.25], ["Sb", "4e", 0, 0.5428, 0.25], ["Sb", "8f", 0.0786, 0.3123, 0.5604], ["Sb", "8f", 0.1726, 0.0617, 0.9423], ["Sb", "8f", 0.2299, 0.3127, 0.2469]], "relaxed_in": "r²SCAN+rVV10", "starting_structure": "a guess, made by putting other elements into another crystal's structure, and relaxing or resizing it with learned potentials"}, "ground_state": {"method": "r²SCAN+rVV10", "program": "dft", "energy_above_hull_meV_per_atom": 7, "band_gap_eV": 0.29, "band_gap_with_spin_orbit_eV": 0.11, "magnetic_order": "none"}, "notes_on_the_results": {"notes": ["At their nearest, the two edges' k-points lie 0.20 Å⁻¹ apart."], "on_the_method": {"known_error": "In our tests on 27 semiconductors to which it gave under 1 eV, HSE06 missed the measured gap by 0.2 eV on average."}}, "run_times": {"this_property": ["HSE06 single point with band energies, 4 runs (24 atoms, 18 k-points): from 45 s (bands at 5 k-points) to 66 s (bands at 15 k-points) on 32 vCPUs (AMD EPYC), summing to 4.0 min.", "HSE06 single point with band energies, 4 runs (24 atoms, 9 k-points): from 46 s (bands at 6 k-points) to 1.8 min (bands at 17 k-points) on 16 vCPUs (AMD EPYC), summing to 5.7 min.", "HSE06+SOC single point with band energies, 5 runs (24 atoms, 18 k-points): from 12 min (bands at 2 k-points) to 42 min (bands at 15 k-points) on 8 vCPUs (AMD EPYC), summing to 2.9 h.", "Together these used 27 vCPU-hours."]}}